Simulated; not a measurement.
{"series": "Adsorption of SiHMe3 on the hydroxylated (100) faces of Si and Ge", "what_changes": "the share of Ge", "about": "These values are gathered from the members' own records, and the series may have further members that aren't given here. A pair of members is compared in the methods that have both. The methods disagree on it if two put it in opposite orders, each by more than any stated margin, and it's otherwise too close to tell if one is within that margin. Signs are counted likewise. A percentage is null where the mean size is within the margin. Agreement between methods doesn't show that they're right.", "quantities": [{"quantity": "adsorption energy, in eV", "methods_and_checks": ["Plane-wave PAW DFT, with one adsorbate in a periodic slab's cell. A learned potential proposed the poses, r²SCAN+rVV10 relaxed the best, and the other functionals took its lowest structure, which they relaxed again on metals and left as it was elsewhere, so another form may be lower in them. Each value is for the lowest structure found in which the adsorbate stays whole, counted from the clean slab and the free adsorbate, and is negative for binding. A member that reacted in every start, or in effect in its lowest structure, is missing. Reactions weren't searched for and no barrier was calculated, so a member with no remark on a lower product may be only metastable too. Members can also differ in their cell, as each one's coverage shows, and unlike surfaces in their slab's thickness and in how fully they're ended."], "members": [{"member": "Si(100)-(2×1), with one OH and one H on each dimer, and every OH on the same side of the row", "note": "0.8 per nm²; no bond to the surface; counted from a metastable form of the clean slab; its class is unchecked against measurements", "r²SCAN+rVV10": -0.37, "rev-vdW-DF2": -0.35, "RPBE-D3": -0.39, "HSE06-D3": -0.44, "ωB97M-V": -0.41}, {"member": "Si₀.₅Ge₀.₅(100), with OH on each dimer's Si and H on its Ge, on alternate sides of the row", "note": "0.8 per nm²; no bond to the surface; the search also met a lower product of a reaction, at -0.81 eV in r²SCAN+rVV10; its class is unchecked against measurements", "r²SCAN+rVV10": -0.42, "rev-vdW-DF2": -0.36, "RPBE-D3": -0.4, "HSE06-D3": -0.46, "ωB97M-V": -0.45}, {"member": "Ge(100)-(2×1), with one OH and one H on each dimer, and every OH on the same side of the row", "note": "0.8 per nm²; no bond to the surface; the search also met a lower product of a reaction, at -1.42 eV in r²SCAN+rVV10; its class is unchecked against measurements", "r²SCAN+rVV10": -0.41, "rev-vdW-DF2": -0.36, "RPBE-D3": -0.34, "HSE06-D3": -0.44, "ωB97M-V": -0.43}], "agreement": {"margin": 0.05, "all methods": {"on_each_member's_sign": {"agree": 3, "disagree": 0}, "on_each_pair's_order": {"agree": 0, "disagree": 0, "too_close_to_tell": 3}}, "rev-vdW-DF2 against r²SCAN+rVV10": {"on_each_member's_sign": {"agree": 3, "disagree": 0}, "on_each_pair's_order": {"agree": 0, "disagree": 0, "too_close_to_tell": 3}, "mean_difference": 0.0433, "mean_absolute_difference_as_percent_of_the_mean_size": 10.8, "mean_absolute_difference_in_changes_between_members_as_percent_of_their_mean_size": null}, "RPBE-D3 against r²SCAN+rVV10": {"on_each_member's_sign": {"agree": 3, "disagree": 0}, "on_each_pair's_order": {"agree": 0, "disagree": 0, "too_close_to_tell": 3}, "mean_difference": 0.0233, "mean_absolute_difference_as_percent_of_the_mean_size": 9.2, "mean_absolute_difference_in_changes_between_members_as_percent_of_their_mean_size": null}, "HSE06-D3 against r²SCAN+rVV10": {"on_each_member's_sign": {"agree": 3, "disagree": 0}, "on_each_pair's_order": {"agree": 0, "disagree": 0, "too_close_to_tell": 3}, "mean_difference": -0.0467, "mean_absolute_difference_as_percent_of_the_mean_size": 11.7, "mean_absolute_difference_in_changes_between_members_as_percent_of_their_mean_size": null}, "ωB97M-V against r²SCAN+rVV10": {"on_each_member's_sign": {"agree": 3, "disagree": 0}, "on_each_pair's_order": {"agree": 0, "disagree": 0, "too_close_to_tell": 3}, "mean_difference": -0.03, "mean_absolute_difference_as_percent_of_the_mean_size": 7.5, "mean_absolute_difference_in_changes_between_members_as_percent_of_their_mean_size": null}}}]}